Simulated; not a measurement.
{"property": "how strain changes a point defect's energies", "host": "monoclinic ZrO2", "formula": "ZrO2", "defect": "an interstitial H paired with an interstitial O", "symbol": "H_i–O_i", "method": "Plane-wave PAW DFT, in a supercell of 144 sites with one k-point away from Γ, Gaussian smearing of 0.01 eV and no symmetry, at 0 K and without vibrations, dispersion or spin–orbit coupling. Each charge starts from its own lowest site, structure and spin, which a search of many sites, rebonded shapes and random moves had found in r²SCAN and HSE06, without strain and with an older build. HSE06 relaxed the atoms to 0.005 eV/Å without strain, and to 0.01 at each strain of the series. DD-r²SCAN and r²SCAN each moved the atoms again, without strain. Each method has its own lattice and elastic constants, and its cutoff's middle is 510 eV in HSE06, 570 eV in DD-r²SCAN and 570 eV in r²SCAN. DD-r²SCAN is a dielectric-dependent global hybrid on r²SCAN, whose 20.6% of exact exchange is the inverse of r²SCAN's optical permittivity. Each relaxed cell was searched for lower electronic states. A strained one starts from the unstrained structure and magnetic order, so another form may come lower under strain. Dipoles come from the stress less the perfect supercell's, averaged over the defect's own symmetry. Charged formation energies have Kumagai and Oba's correction, with r²SCAN's static permittivity and its slope in the strain. Their dipoles take the band edge's own slope, in place of the program's estimated offset.", "known_error": "Against measurements, and as a share of their mean size, HSE06 missed the volumes of 12 dopants in Si, Ge, GaAs and diamond by 20% on average, the pressure shifts of 16 levels in Si, Ge, GaAs and InP by 19%, and the traceless dipoles of 6 defects in Si and diamond by 26%, with every clear sign right. Most of those levels' shifts are largely the band's own. No other host was checked, and so no oxide or nitride.", "definitions": "Strain and stress are positive in tension. The conventional cell's a lies along x and its b in the plane of x and y, and tensors are listed as xx, yy, zz, yz, xz and xy. The elastic dipole is minus the formation energy's slope in the strain, with the atoms' chemical potentials fixed. The relaxation volume is that energy's slope in the pressure, where 1 Å³ is 6.24 meV/GPa. It's the crystal's change of volume at a fixed number of sites. An atom's listed neighbours are only its nearest, and may leave out bonds that are over about a tenth longer. A charged defect's values depend on where its electrons go, and have the Fermi level tied to the valence band's top unless they name the conduction band. Where a strain splits either edge, dipoles and slopes take its mean, while the series takes the highest valence state and the lowest conduction one. Under biaxial strain the crystal is a film on the named plane with a free face, and under uniaxial stress a bar along the named direction with free sides, both by linear elasticity. The values hold only for the printed form and its copies under the host's symmetry. Any form on an unlike site or along an unlike bond wasn't strained, though it can lie close in energy and have slopes of the other sign.", "notes": ["At the charge -3: In the search this pair lay above its separated parts at every Fermi level, so it isn't bound, and would last only while they can't move.", "By the search it can also take the charge +2, at which it wasn't strained."], "host_crystal": {"space_group": "P2_1/c", "a_b_c_Å": {"HSE06": [5.15, 5.197, 5.323], "DD-r²SCAN": [5.135, 5.199, 5.305], "r²SCAN": [5.153, 5.225, 5.33]}, "β_in_HSE06_degrees": 99.6, "volume_per_atom_Å3": {"HSE06": 11.71, "DD-r²SCAN": 11.65, "r²SCAN": 11.8}, "bulk_modulus_GPa": {"HSE06": 203, "DD-r²SCAN": 185, "r²SCAN": 176}, "elastic_constants_in_HSE06_GPa": {"C11": 344, "C12": 177, "C13": 107, "C15": 45, "C22": 393, "C23": 170, "C25": -6, "C33": 293, "C35": 1, "C44": 87, "C46": -10, "C55": 92, "C66": 130}, "band_gap_eV": {"HSE06": 5.3, "DD-r²SCAN": 6.02, "r²SCAN": 4.15}, "gap_under_pressure_meV_per_GPa": {"HSE06": -3.6, "DD-r²SCAN": 1.9, "r²SCAN": 0.8}, "dipole_to_add_per_unit_charge_for_the_conduction_band_in_HSE06_eV": [0.1, 3.7, -3.5, 0.0, -2.1, 0.0]}, "states": [{"charge": 1, "net_spin_μB": 0, "structure_in_HSE06": {"point_group_within_0.1_Å": "1", "in_words": "One H lies between the sites, with 1 O at 0.97 Å. One O has 1 O at 1.45 Å and 3 Zr at 2.21 to 2.23 Å, and lies 0.54 Å from a site of O, which in the perfect crystal has 3 neighbours at a mean 2.08 Å. One O lies between the sites, with 1 O at 1.45 Å and 2 Zr at 2.15 to 2.22 Å. The host's other largest moves are O by 0.47 Å.", "nearest_atoms_Å": ["H 0.60 1.26 -2.12", "O -0.55 -0.23 1.65", "O -0.05 -0.92 0.48", "O 0.30 0.50 -1.60", "Zr 0.94 0.98 0.55", "Zr -2.04 -1.74 1.01", "Zr 0.48 -1.29 3.31"]}, "Bader_charges_and_volumes_in_HSE06": "H +0.60 e and 1.6 Å³; O -0.73 e and 9.7 Å³; O -0.72 e and 10.6 Å³; the perfect host's O -1.36 e and 12.7 Å³; the perfect host's Zr +2.73 e and 9.8 Å³", "elastic_dipole_eV": {"HSE06": [1.7, 8.4, 5.8, -1.0, 0.6, -1.0], "DD-r²SCAN": [0.7, 8.2, 4.2, -1.2, 0.8, -0.9], "r²SCAN": [1.1, 8.0, 4.3, -1.2, 0.7, -1.0]}, "relaxation_volume_Å3": {"HSE06": 3.5, "DD-r²SCAN": 2.2, "r²SCAN": 2.5}, "relaxation_volume_with_the_Fermi_level_at_the_conduction_band_Å3": {"HSE06": 2.9, "DD-r²SCAN": 2.5, "r²SCAN": 2.7}, "slopes_of_the_formation_energy": {"meV_per_%_of_biaxial_strain": {"(0 0 1)": {"HSE06": -44, "DD-r²SCAN": -43, "r²SCAN": -45}}, "meV_per_%_of_strain_under_uniaxial_stress": {"[1 0 0]": {"HSE06": 27, "DD-r²SCAN": 35, "r²SCAN": 29}}}}, {"charge": -1, "net_spin_μB": 0, "structure_in_HSE06": {"point_group_within_0.1_Å": "1", "in_words": "One H lies between the sites, with 1 O at 0.96 Å. One O has 3 Zr at 2.09 to 2.13 Å, 2 O at 2.31 to 2.45 Å and 1 H at 2.48 Å, and lies 0.72 Å from a site of O, which in the perfect crystal has 3 neighbours at a mean 2.08 Å. One O lies between the sites, with 1 H at 0.96 Å, 2 Zr at 2.18 to 2.23 Å, 2 O at 2.31 Å, 1 Zr at 2.39 Å and 2 O at 2.46 to 2.52 Å. The host's other largest moves are O by 0.46 Å and O by 0.31 Å.", "nearest_atoms_Å": ["O -0.64 -0.95 1.06", "O 0.14 0.14 -0.82", "H 0.50 0.81 -0.24", "O 2.02 1.72 -1.37", "Zr 0.75 -1.90 -0.18", "Zr -1.94 0.55 0.30", "O -0.96 2.30 -0.35", "Zr 0.39 0.11 2.57", "Zr 1.22 0.18 -2.71", "O 0.24 -1.62 -2.30", "O -0.90 -1.17 3.49"]}, "Bader_charges_and_volumes_in_HSE06": "H +0.56 e and 1.4 Å³; O -1.32 e and 11.6 Å³; O -1.28 e and 10.3 Å³", "elastic_dipole_eV": {"HSE06": [3.9, 6.2, 5.9, 0.6, 2.1, 1.6], "DD-r²SCAN": [5.0, 4.9, 8.9, 0.7, 2.3, 1.5], "r²SCAN": [5.2, 5.0, 8.9, 0.6, 2.0, 1.5]}, "relaxation_volume_Å3": {"HSE06": 3.8, "DD-r²SCAN": 5.7, "r²SCAN": 6.1}, "relaxation_volume_with_the_Fermi_level_at_the_conduction_band_Å3": {"HSE06": 4.3, "DD-r²SCAN": 5.4, "r²SCAN": 6.0}, "slopes_of_the_formation_energy": {"meV_per_%_of_biaxial_strain": {"(0 0 1)": {"HSE06": -36, "DD-r²SCAN": -1, "r²SCAN": -5}}, "meV_per_%_of_strain_under_uniaxial_stress": {"[1 0 0]": {"HSE06": 4, "DD-r²SCAN": -14, "r²SCAN": -16}}}}, {"charge": -3, "net_spin_μB": 0, "structure_in_HSE06": {"point_group_within_0.1_Å": "1", "in_words": "One H lies between the sites, with 3 Zr at 1.98 to 2.14 Å and 3 O at 2.10 to 2.16 Å. One O has 3 Zr at 2.08 to 2.15 Å and 2 O at 2.35 to 2.42 Å, and lies 0.85 Å from a site of O, which in the perfect crystal has 3 neighbours at a mean 2.08 Å. One O lies between the sites, with 3 Zr at 2.06 to 2.19 Å, 2 O at 2.35 to 2.38 Å, 1 H at 2.42 Å and 1 O at 2.55 Å. The host's other largest moves are O by 0.50 Å, Zr by 0.46 Å, O by 0.36 Å and O by 0.35 Å.", "nearest_atoms_Å": ["O 0.12 -1.00 1.64", "O 0.94 0.19 -0.21", "H -1.03 0.84 -1.46", "Zr -0.90 2.79 -1.77", "Zr 1.51 -1.78 0.31", "Zr -0.91 0.53 0.63", "O -2.73 1.92 -0.86", "O 0.52 1.60 -2.73", "Zr -2.98 0.32 -2.18", "Zr 1.95 0.28 -2.15", "O -1.96 -0.90 -0.57", "Zr 1.16 0.21 3.08", "O -0.13 -1.03 4.04", "O 1.01 -1.55 -1.82", "O 2.80 1.81 -0.85"]}, "Bader_charges_and_volumes_in_HSE06": "H -0.50 e and 5.1 Å³; O -1.32 e and 11.5 Å³; O -1.31 e and 11.0 Å³", "elastic_dipole_eV": {"HSE06": [13.7, 6.0, 5.0, 2.1, 0.9, -2.0], "DD-r²SCAN": [16.7, 3.7, 11.5, 2.5, 0.8, -2.3], "r²SCAN": [16.3, 4.0, 11.3, 2.3, 0.8, -2.2]}, "relaxation_volume_Å3": {"HSE06": 6.7, "DD-r²SCAN": 11.7, "r²SCAN": 11.9}, "relaxation_volume_with_the_Fermi_level_at_the_conduction_band_Å3": {"HSE06": 8.4, "DD-r²SCAN": 10.7, "r²SCAN": 11.5}, "slopes_of_the_formation_energy": {"meV_per_%_of_biaxial_strain": {"(0 0 1)": {"HSE06": -146, "DD-r²SCAN": -84, "r²SCAN": -87}}, "meV_per_%_of_strain_under_uniaxial_stress": {"[1 0 0]": {"HSE06": -102, "DD-r²SCAN": -142, "r²SCAN": -135}}}}], "levels": [{"transition": "(+1/-1)", "above_the_valence_band_eV": {"HSE06": 2.1, "DD-r²SCAN": 2.4, "r²SCAN": 1.28}, "growth_of_its_distance_from_the_valence_band_meV_per_GPa": {"HSE06": 1, "DD-r²SCAN": 11, "r²SCAN": 11}, "growth_of_its_distance_from_the_conduction_band_meV_per_GPa": {"HSE06": -4, "DD-r²SCAN": -9, "r²SCAN": -10}}, {"transition": "(-1/-3)", "above_the_valence_band_eV": {"HSE06": 4.62, "DD-r²SCAN": 5.02, "r²SCAN": 3.8}, "growth_of_its_distance_from_the_valence_band_meV_per_GPa": {"HSE06": 9, "DD-r²SCAN": 19, "r²SCAN": 18}, "growth_of_its_distance_from_the_conduction_band_meV_per_GPa": {"HSE06": -13, "DD-r²SCAN": -17, "r²SCAN": -17}}], "agreement_of_the_methods": "Each of the defect's volumes and slopes has 3 methods. Of the 16 that aren't close to zero, they differ on the sign of 1 (the uniaxial slope for the charge -1 on [1 0 0]), and their range is a median 38% of the largest size. They agree on the order of the charges' volumes.", "series_in_HSE06": {"hydrostatic_pressure": {"volume_change_%": [-1.5, 0.0, 1.5], "pressure_GPa": [2.91, 0.0, -3.05], "band_gap_eV": [5.294, 5.296, 5.311], "charge_+1": {"change_in_formation_energy_meV": [56, 0, -78], "the_same_at_the_conduction_band_meV": [54, 0, -63], "mean_distance_from_H_to_its_1_nearest_O_Å": [0.969, 0.97, 0.971], "mean_distance_from_O_to_its_1_nearest_O_Å": [1.45, 1.45, 1.451]}, "charge_-1": {"change_in_formation_energy_meV": [90, 0, -61], "mean_distance_from_H_to_its_1_nearest_O_Å": [0.959, 0.959, 0.96], "mean_distance_from_O_to_its_3_nearest_Zr_Å": [2.105, 2.109, 2.112], "mean_distance_from_O_to_its_1_nearest_H_Å": [0.959, 0.959, 0.96]}, "charge_-3": {"change_in_formation_energy_meV": [167, 0, -101], "mean_distance_from_H_to_its_3_nearest_Zr_Å": [2.071, 2.078, 2.084], "mean_distance_from_O_to_its_3_nearest_Zr_Å": [2.117, 2.115, 2.115]}, "(+1/-1)_above_the_valence_band_eV": [2.114, 2.097, 2.105], "(-1/-3)_above_the_valence_band_eV": [4.654, 4.615, 4.595]}, "biaxial_strain_on_(0 0 1)": {"strain_%": [-2.0, -1.0, 0.0, 1.0, 2.0], "stress_GPa": [-8.19, -4.09, 0.0, 3.97, 7.74], "volume_change_per_unit_strain": 1.05, "band_gap_eV": [5.553, 5.396, 5.296, 5.226, 5.17], "rise_of_the_valence_top_beyond_its_mean_slope_meV": [-42, -12, 0, -10, -36], "charge_+1": {"change_in_formation_energy_meV": [103, 44, 0, -46, -95], "the_same_at_the_conduction_band_meV": [360, 144, 0, -116, -221], "mean_distance_from_H_to_its_1_nearest_O_Å": [0.974, 0.972, 0.97, 0.969, 0.969], "mean_distance_from_O_to_its_1_nearest_O_Å": [1.452, 1.451, 1.45, 1.45, 1.449]}, "charge_-1": {"change_in_formation_energy_meV": [148, 53, 0, -25, -40], "mean_distance_from_H_to_its_1_nearest_O_Å": [0.96, 0.959, 0.959, 0.959, 0.959], "mean_distance_from_O_to_its_3_nearest_Zr_Å": [2.116, 2.111, 2.109, 2.107, 2.106], "mean_distance_from_O_to_its_1_nearest_H_Å": [0.96, 0.959, 0.959, 0.959, 0.959]}, "charge_-3": {"change_in_formation_energy_meV": [393, 173, 0, -124, -218], "mean_distance_from_H_to_its_3_nearest_Zr_Å": [2.109, 2.088, 2.078, 2.072, 2.069], "mean_distance_from_O_to_its_3_nearest_Zr_Å": [2.13, 2.122, 2.115, 2.112, 2.111]}, "(+1/-1)_above_the_valence_band_eV": [2.119, 2.101, 2.097, 2.107, 2.124], "(-1/-3)_above_the_valence_band_eV": [4.737, 4.675, 4.615, 4.566, 4.526]}, "uniaxial_stress_along_[1 0 0]": {"strain_%": [-1.0, 0.0, 1.0], "stress_GPa": [-2.3, 0.0, 2.43], "volume_change_per_unit_strain": 0.47, "band_gap_eV": [5.296, 5.296, 5.285], "charge_+1": {"change_in_formation_energy_meV": [-28, 0, 24], "the_same_at_the_conduction_band_meV": [-28, 0, 13], "mean_distance_from_H_to_its_1_nearest_O_Å": [0.97, 0.97, 0.971], "mean_distance_from_O_to_its_1_nearest_O_Å": [1.45, 1.45, 1.45]}, "charge_-1": {"change_in_formation_energy_meV": [0, 0, 8], "mean_distance_from_H_to_its_1_nearest_O_Å": [0.959, 0.959, 0.96], "mean_distance_from_O_to_its_3_nearest_Zr_Å": [2.107, 2.109, 2.111], "mean_distance_from_O_to_its_1_nearest_H_Å": [0.959, 0.959, 0.96]}, "charge_-3": {"change_in_formation_energy_meV": [108, 0, -94], "mean_distance_from_H_to_its_3_nearest_Zr_Å": [2.077, 2.078, 2.079], "mean_distance_from_O_to_its_3_nearest_Zr_Å": [2.115, 2.115, 2.116]}, "(+1/-1)_above_the_valence_band_eV": [2.111, 2.097, 2.089], "(-1/-3)_above_the_valence_band_eV": [4.669, 4.615, 4.564]}}, "run_times": ["HSE06 relaxation and search for lower states of the perfect supercell, in the DFT code (144 atoms): 37 s on one H200.", "HSE06 relaxation and search for lower states, in the DFT code, 2 runs (146 atoms): 33 to 39 s each on one H100.", "HSE06 relaxations and searches for lower states under strain of the perfect supercell, in the DFT code, 2 runs (144 atoms): 54 to 107 s each on one H100.", "HSE06 relaxations and searches for lower states under strain of the perfect supercell, in the DFT code (144 atoms): 51 s on one H200.", "HSE06 relaxations and searches for lower states under strain, in the DFT code, 3 runs (146 atoms): 193 to 224 s each on one H200.", "HSE06 relaxation and search for lower states, in the DFT code (146 atoms): 33 s on one H200.", "DD-r²SCAN relaxation and search for lower states of the perfect supercell, in the DFT code (144 atoms): 49 s on one H200.", "DD-r²SCAN relaxation and search for lower states, in the DFT code, 3 runs (146 atoms): 46 to 65 s each on one H200.", "r²SCAN relaxation and search for lower states of the perfect supercell, in the DFT code (144 atoms): 147 s on 8 vCPUs (AMD EPYC).", "r²SCAN relaxation and search for lower states, in the DFT code, 3 runs (146 atoms): 161 to 171 s each on 8 vCPUs (AMD EPYC)."]}